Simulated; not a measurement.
{"material": "F-43m ZnSe(110) on P-4m2 AlInAs₂(100) [zincblende (110)]", "family": "junctions of semiconductors and insulators", "design": {"substrate": "AlInAs2", "film": "ZnSe", "fit": 1}, "method": "One abrupt interface between two stoichiometric slabs in vacuum, at 0 K, with the film strained to the substrate. Indices are on the axes of each space group's standard setting. Each crystal was relaxed beforehand in r²SCAN+rVV10 in VASP. The learned potential PET-MAD ranked its faces and endings, and with D3 chose the arrangement, and but for magnetic metals and some other magnets set the film's thinning and inner displacements and each slab's far face, which DFT holds as they are. r²SCAN+rVV10 in our DFT code (PAW, 480 eV, dipole correction) relaxed up to 6 Å on each side of the interface, and the same atoms of each slab alone, for up to three pairs of endings. The values are those of the pair with the highest work of separation less the cost of its two cuts, which is the potential's less what the bare slabs gain in DFT. Band edges are those of the unstrained bulk crystals in HSE06, plus any spin–orbit shift from r²SCAN in VASP, lined up by the atoms' potentials in each slab's middle, and followed to the interface along any field there.", "check_against_measurements": {"summary": "The valence offsets were compared with published measurements on 103 pairs, whatever face was measured, and the conduction offsets on 40, many of them derived from measured gaps. They were 0.91 and 0.93 eV off (root mean square). Half of the valence offsets were within 0.38 eV, but 19 missed by over 1 eV, and the worst by 3.9 eV. Sorted afterwards, those with a face that is said to be made neutral by a partly filled plane, or with a warning of a field, did no better than predicting no change, and those with a gap of over 6 eV were about 1.2 eV off. The work and the dipole are unchecked. About a fifth of the library was added after this comparison: most of its magnets, ordered alloys and semimetals, every crystal of over 24 atoms, and those with Pr, Nd or a noble gas.", "properties": {"valence offset": {"bar": "missed, with a mean error in a change of 0.92 eV, against a bar of 0.35 and 1.76 for predicting no change", "least_change_taken_as_resolved": "0.95 eV"}, "conduction offset": {"bar": "missed, with a mean error in a change of 0.70 eV, against a bar of 0.35 and 1.42 for predicting no change", "least_change_taken_as_resolved": "0.95 eV"}}}, "known_limit": "Our DFT code often warns that a k-mesh, which is shifted off Γ, lacks the crystal's symmetry. For 107 bulk crystals with that warning, the HSE06 gaps were within 0.1 eV of VASP's. Its effect on the slabs is untested.", "warnings": ["Under this face, AlInAs₂'s ordered cell has planes with unlike shares of In and Al, where a random alloy's are alike. So its bare levels and the values belong to this ordering and ending, and needn't be the alloy's.", "AlInAs₂ is a small ordered cell, which stands for a crystal whose mixed atoms are usually disordered. Its gap and band edges may differ from a random one's by a few tenths of an eV.", "Nothing tests how far the two crystals would react in time, or whether this interface could be grown. Other faces, endings or oxygen contents can give very different values."], "substrate": {"formula": "AlInAs2", "space_group": "P-4m2", "lattice_lengths_A": [4.14, 4.14, 5.898], "face": "(100)", "cells_in_the_ending": 1, "outer_planes_before_relaxing": "AlAs, InAs at 2.1 Å", "on_the_relaxed_bare_face": "each element's outermost atom lies at a depth of 0.0 Å for As, 0.8 Å for Al and 2.2 Å for In", "hse06_gap_eV": 1.4, "r2scan_rvv10_gap_without_spin_orbit_coupling_eV": 1.22, "spin_orbit_coupling_included": true, "bare_ionisation_energy_eV": 5.45, "bare_electron_affinity_eV": 4.05}, "film": {"formula": "ZnSe", "space_group": "F-43m", "lattice_lengths_A": [5.645, 5.645, 5.645], "face": "(110)", "cells_in_the_ending": 1, "outer_planes_before_relaxing": "ZnSe, ZnSe at 2.0 Å", "on_the_relaxed_bare_face": "each element's outermost atom lies at a depth of 0.0 Å for Se and 0.6 Å for Zn", "note": "The lattice lengths are the unstrained crystal's, and the bare levels the strained film's.", "hse06_gap_eV": 2.34, "r2scan_rvv10_gap_without_spin_orbit_coupling_eV": 1.87, "spin_orbit_coupling_included": true, "bare_ionisation_energy_eV": 6.17, "bare_electron_affinity_eV": 3.83}, "fit": "1 cell of ZnSe(110) on 1 of AlInAs₂(100), with [1-10] along [010], in 24.4 Å² and 44 atoms; the film is strained by +4.5% and +3.7% in the plane and −2.5% along its normal", "values": {"valence_offset_eV": -0.89, "conduction_offset_eV": 0.05, "work_of_separation_J_per_m2": 1.43, "shortest_distance_across_A": 2.41, "interface_dipole_eV": -0.17, "alignment": "between types I and II, as the two conduction edges are nearly level"}, "standard_errors": {}, "definitions": {"valence_offset_eV": "The film's valence edge less the substrate's.", "conduction_offset_eV": "The film's conduction edge less the substrate's.", "work_of_separation_J_per_m2": "The energy to part the interface into two relaxed slabs, with the film still strained.", "shortest_distance_across_A": "The shortest distance between an atom of the substrate and one of the film.", "interface_dipole_eV": "How far joining raises the film's levels against the substrate's, from where a common vacuum level puts them."}, "search": ["the learned potential PET-MAD, with D3's dispersion, relaxed 32 placings of 2 pairs of endings, and has a work of separation of 1.44 J/m² for this one", "AlInAs₂ ends, before relaxing and in one cell of its face, in AlAs, InAs at 2.1 Å", "ZnSe ends, before relaxing and in one cell of its face, in ZnSe, ZnSe at 2.0 Å", "AlInAs₂'s indices are on its ordered cell's axes, and its (100) is the (110) face of its parent zincblende"], "other_endings": ["in the same DFT with AlInAs₂ ending in InAs, AlAs at 2.1 Å, which ranks 0.20 J/m² behind: valence offset −0.69 eV, conduction offset +0.25 eV, dipole +0.15 eV and work of separation 1.24 J/m², with a bare ionisation energy of 5.33 eV for AlInAs₂ and Zn–As nearest across (its joined cell's furthest atom, of Se, moved 0.10 Å)"], "bonding": "shortest distance across 2.41 Å (Zn–As, the film's atom first); contacts within 1.17 times their covalent radii and 0.7 Å of both atoms' shortest: Zn–As 4.1 per nm² at 2.41 Å, Se–Al 4.1 per nm² at 2.47 Å", "structure": {"cell_A": [[4.14, 0.0, 0.0], [0.0, 5.898, 0.0], [0.0, 0.0, 56.0]], "symbols": "In As Al As In As Al As In As Al As In As Al As In As Al As In As Al As Zn Se Zn Se Zn Se Zn Se Zn Se Zn Se Zn Se Zn Se Zn Se Zn Se", "substrate_atoms": 24, "positions_from_the_learned_potential_A": [[4.14, 5.46, 7.43], [2.07, 4.08, 6.77], [2.07, 2.95, 8.95], [0.0, 1.6, 9.02], [0.0, 5.88, 11.11], [2.07, 4.27, 11.08], [2.07, 2.95, 13.16], [0.0, 1.6, 13.16], [0.0, 0.0, 15.23], [2.07, 4.3, 15.23], [2.07, 2.95, 17.3], [0.0, 1.6, 17.3], [0.0, 0.0, 19.37], [2.07, 4.3, 19.37], [2.07, 2.95, 21.44], [0.0, 1.6, 21.44], [0.0, 0.0, 23.51], [2.07, 4.3, 23.51], [2.07, 2.94, 25.57], [4.14, 1.6, 25.58], [4.14, 0.01, 27.66], [2.07, 4.3, 27.62], [2.07, 2.91, 29.65], [4.14, 1.56, 29.77], [2.06, 2.44, 48.64], [4.13, 1.34, 49.23], [4.14, 5.8, 47.25], [2.06, 4.38, 47.2], [2.07, 2.85, 45.23], [4.13, 1.42, 45.26], [4.13, 5.81, 43.31], [2.06, 4.38, 43.31], [2.06, 2.86, 41.36], [4.13, 1.43, 41.36], [4.13, 5.81, 39.41], [2.06, 4.38, 39.41], [2.06, 2.86, 37.47], [4.13, 1.43, 37.47], [4.13, 5.8, 35.55], [2.06, 4.38, 35.51], [2.07, 2.85, 33.58], [4.13, 1.43, 33.61], [4.14, 5.89, 31.6], [2.07, 4.4, 31.62]], "relaxed_positions_A": [[4.14, 5.46, 7.43], [2.07, 4.08, 6.77], [2.07, 2.95, 8.95], [0.0, 1.6, 9.02], [0.0, 5.88, 11.11], [2.07, 4.27, 11.08], [2.07, 2.95, 13.16], [0.0, 1.6, 13.16], [0.0, 0.0, 15.23], [2.07, 4.3, 15.23], [2.07, 2.95, 17.3], [0.0, 1.6, 17.3], [0.0, 0.0, 19.37], [2.07, 4.3, 19.37], [2.07, 2.95, 21.44], [0.0, 1.6, 21.44], [0.0, 0.0, 23.51], [2.07, 4.3, 23.51], [2.07, 2.94, 25.57], [4.14, 1.6, 25.58], [4.14, 0.01, 27.66], [2.07, 4.3, 27.62], [2.07, 2.91, 29.65], [4.14, 1.56, 29.77], [2.06, 2.44, 48.64], [4.13, 1.34, 49.23], [4.14, 5.8, 47.25], [2.06, 4.38, 47.2], [2.07, 2.85, 45.23], [4.13, 1.42, 45.26], [4.13, 5.81, 43.31], [2.06, 4.38, 43.31], [2.06, 2.86, 41.36], [4.13, 1.43, 41.36], [4.13, 5.81, 39.41], [2.06, 4.38, 39.41], [2.06, 2.86, 37.47], [4.13, 1.43, 37.47], [4.13, 5.8, 35.55], [2.06, 4.38, 35.51], [2.07, 2.85, 33.58], [4.13, 1.43, 33.61], [4.14, 5.89, 31.6], [2.07, 4.4, 31.62]], "largest_force_eV_per_A": 0.068}, "run_times": ["structure search with the learned potential PET-MAD and D3 (44 atoms): 91 s on 16 vCPUs (Intel Xeon).", "r²SCAN+rVV10 potentials and edges of a bulk crystal in our DFT code, 2 runs (2 to 4 atoms): 4 to 5 s each on 16 vCPUs (AMD EPYC, Intel Xeon).", "HSE06 band edges of a bulk crystal in our DFT code, 2 runs (2 to 4 atoms): 6 to 7 s each on 16 vCPUs (AMD EPYC).", "r²SCAN+rVV10 relaxation of a slab in our DFT code, 5 runs (20 to 44 atoms): 25 to 75 s each on 16 vCPUs (Intel Xeon).", "r²SCAN+rVV10 single point of a slab in our DFT code, 5 runs (20 to 44 atoms): 19 to 87 s each on 16 vCPUs (AMD EPYC, Intel Xeon)."]}